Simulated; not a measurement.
{"formula": "FrPd2F5", "space_group": "Imma", "property": "effective masses", "method": {"name": "r²SCAN without spin–orbit coupling or phonons, as the bare bands' conductivity masses, averaged over each edge's carriers at 300 K", "program": "The DFT code and BoltzTraP2 26.3.1", "known_error": "We have no test on magnets or on bands as narrow as its electrons', whose masses depend strongly on the functional, and whose real carriers often hop as small polarons."}, "notes": ["A carrier's mass is the harmonic mean over directions.", "The distance to the next band is the least at one k-point, among the states within 0.1 eV of the edge.", "Spin–orbit coupling on its heavy atoms can change the masses markedly.", "The moments are held in their order, which a real crystal may have lost at 300 K. Another order, even of nearly the same energy, can halve or double a heavy mass.", "Coordinates of k are in the reciprocal axes of the conventional cell.", "The remaining notes are on the crystal's structure and ground state.", "Nearly all the compounds of Fr from which the hull is built are copies of like elements' compounds, so a missing competing phase is likelier than usual.", "r²SCAN can choose the wrong magnetic order, or give one to a crystal that really has none."], "caution": "Some of these results are doubtful; see the notes after them.", "values": {"electron_mass_mₑ": 4.6, "electron_masses_by_direction_mₑ": {"along c": 3.4, "along a": 5.6, "along b": 5.7}, "electron_density_of_states_mass_mₑ": 11, "effective_density_of_conduction_states_at_300_K_per_cm3": 9.6e+20, "conduction_bottom_at": "near k = (0.39, 0.31, 0.72)", "distance_to_the_next_conduction_band_of_its_spin_eV": 0.02, "hole_mass_mₑ": 1.5, "hole_masses_by_direction_mₑ": {"along a": 0.54, "along c": 14, "along b": 22}, "hole_density_of_states_mass_mₑ": 4.2, "effective_density_of_valence_states_at_300_K_per_cm3": 2.1e+20, "valence_top_at": "Γ", "distance_to_the_next_valence_band_of_its_spin_eV": 0.5}, "structure": {"cell": {"a": 6.586, "b": 7.98, "c": 10.771}, "sites": [["Fr", "4e", 0, 0.25, 0.6137], ["Pd", "4a", 0, 0, 0], ["Pd", "4c", 0.25, 0.25, 0.25], ["F", "4e", 0, 0.25, 0.9206], ["F", "16j", 0.248, 0.0744, 0.121]], "relaxed_in": "r²SCAN", "starting_structure": "a guess, made by putting other elements into another crystal's structure, with its cell estimated from like compounds, by learned potentials and a fit to DFT's volumes"}, "ground_state": {"method": "r²SCAN", "program": "dft", "energy_above_hull_meV_per_atom": 0, "magnetic_order": "antiferromagnetic"}, "notes_on_the_results": {"notes": ["The conduction band comes within 0.02 eV of its bottom at a point near k = (0.4, 0.32, 0.74) too.", "The gap of these bands, 0.99 eV, is well under HSE06's, 2.68, so their edges may be other states than the real ones, or have other shapes.", "The remaining notes are on the crystal's structure and ground state.", "Without a U, the gap in r²SCAN of a compound with moments on an open d shell can be several times too narrow."]}, "run_times": {"this_property": ["r²SCAN single point with band energies, 6 runs (16 atoms, 144 k-points, spin-polarised): from 40 s (bands at 1 k-point) to 2.2 min (bands at 320 k-points) on 16 vCPUs (Intel Xeon), summing to 8.8 min.", "BoltzTraP2, band interpolation and Boltzmann transport (16 atoms, 6 bands, 563 irreducible k-points): 8 s on 4 vCPUs (AMD EPYC).", "Together these used 2.3 vCPU-hours."]}}